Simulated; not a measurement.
{"series": "Core-level shifts of Ga in rock-salt MgO", "what_changes": "its site, its partner and the charge", "about": "These values are gathered from the members' own records, and the series may have further members that aren't given here. A pair of members is compared in the methods that have both. The methods disagree on it if two put it in opposite orders, each by more than any stated margin, and it's otherwise too close to tell if one is within that margin. Signs are counted likewise. A percentage is null where the mean size is within the margin. Agreement between methods doesn't show that they're right.", "quantities": [{"quantity": "its Ga 2p shift, against the line of Ga_Mg(+1) in the same crystal, in eV", "methods_and_checks": ["Each is a ΔSCF shift in VASP, with a whole core hole, on r²SCAN's structure in a cell of 160 sites, and is positive for a higher binding energy. A small v is a vacancy. This method missed its lab check: r²SCAN's shifts of hosts' atoms were a mean 56% off those measured for the same bonds at surfaces, at interfaces and in films, mostly too large at charged defects and too small at neutral ones, and its shifts of guests were 89% off. That of Si–H in silicon had the wrong sign, and no metal's line was checked."], "members": [{"member": "Al_Mg–Ga_Mg(0)", "note": "The Ga has 6 O at 2.28 to 2.34 Å and 5 Mg at 2.93 to 2.95 Å.", "r²SCAN": -2.35, "HSE06": -2.39, "PBEsol": -2.16}, {"member": "B_Mg–Ga_Mg(+2)", "note": "The Ga has 6 O at 1.98 to 2.10 Å.", "r²SCAN": 0.05, "HSE06": 0.05, "PBEsol": 0.06}, {"member": "B_Mg–Ga_Mg(0)", "note": "The Ga has 4 O at 1.87 to 2.42 Å and 1 B at 1.91 Å.", "r²SCAN": -0.96, "HSE06": -0.99, "PBEsol": -0.9}, {"member": "F_O–Ga_Mg(0)", "note": "The Ga has 5 O at 2.10 to 2.29 Å and 1 F at 2.55 Å.", "r²SCAN": -1.98, "HSE06": -2.02, "PBEsol": -1.82}, {"member": "Ga_Mg(-1)", "note": "The Ga has 6 O at 2.30 to 2.32 Å and 8 Mg at 2.96 to 2.97 Å. A list of an atom's neighbours stops at twelve or fourteen, and may skip mere contacts, so more atoms can lie within its range of lengths.", "r²SCAN": -2.77, "HSE06": -2.81, "PBEsol": -2.57}, {"member": "Ga_Mg–Ga_Mg(0), its first Ga", "note": "The Ga has 6 O at 2.23 to 2.39 Å.", "r²SCAN": -2.35, "HSE06": -2.39, "PBEsol": -2.15}, {"member": "Ga_Mg–Ga_Mg(0), its second Ga", "note": "The Ga has 6 O at 2.00 to 2.09 Å. With the hole the far atoms feel only part of the charge that they do of a hole in the perfect crystal (71% in PBEsol). So some charge may have fallen towards that hole, or another final state may lie close by, and this shift is less sure.", "r²SCAN": -0.6, "HSE06": -0.54, "PBEsol": -0.6}, {"member": "Ga_Mg–H_i(-2)", "note": "The Ga has 1 H at 1.69 Å, 6 O at 2.32 to 2.46 Å and 7 Mg at 2.83 to 2.98 Å. A list of an atom's neighbours stops at twelve or fourteen, and may skip mere contacts, so more atoms can lie within its range of lengths.", "r²SCAN": -3.65, "HSE06": -3.67, "PBEsol": -3.43}, {"member": "Ga_Mg–H_i(0)", "note": "The Ga has 1 H at 1.46 Å and 3 O at 1.93 Å.", "r²SCAN": -0.87, "HSE06": -0.91, "PBEsol": -0.86}, {"member": "Ga_Mg–Li_Mg(0)", "note": "The Ga has 6 O at 1.99 to 2.08 Å.", "r²SCAN": -0.44, "HSE06": -0.44, "PBEsol": -0.43}, {"member": "Ga_Mg–N_O(0)", "note": "The Ga has 1 N at 1.92 Å and 5 O at 2.10 to 2.11 Å.", "r²SCAN": -0.91, "HSE06": -0.9, "PBEsol": -0.86}, {"member": "Ga_Mg–Na_Mg(0)", "note": "The Ga has 6 O at 2.00 to 2.07 Å.", "r²SCAN": -0.42, "HSE06": -0.42, "PBEsol": -0.42}, {"member": "Ga_Mg–Sc_Mg(0)", "note": "The Ga has 6 O at 2.13 to 2.47 Å.", "r²SCAN": -2.13, "HSE06": -2.18, "PBEsol": -1.98}, {"member": "Ga_Mg–v_Mg(-1)", "note": "The Ga has 6 O at 1.96 to 2.14 Å.", "r²SCAN": -0.83, "HSE06": -0.81, "PBEsol": -0.81}, {"member": "Ga_Mg–v_O(+1)", "note": "The Ga has 5 O at 2.13 to 2.22 Å.", "r²SCAN": -0.64, "HSE06": -0.63, "PBEsol": -0.58}, {"member": "Ga_Mg–v_O(-1)", "note": "The Ga has 5 O at 2.31 to 2.49 Å and 8 Mg at 2.86 to 2.98 Å.", "r²SCAN": -3.15, "HSE06": -3.18, "PBEsol": -2.89}], "agreement": {"margin": 0.1, "all methods": {"on_each_member's_sign": {"agree": 15, "disagree": 0, "too_close_to_tell": 1}, "on_each_pair's_order": {"agree": 110, "disagree": 0, "too_close_to_tell": 10}}, "HSE06 against r²SCAN": {"on_each_member's_sign": {"agree": 15, "disagree": 0, "too_close_to_tell": 1}, "on_each_pair's_order": {"agree": 111, "disagree": 0, "too_close_to_tell": 9}, "mean_difference": -0.0144, "mean_absolute_difference_as_percent_of_the_mean_size": 1.8, "mean_absolute_difference_in_changes_between_members_as_percent_of_their_mean_size": 2.6}, "PBEsol against r²SCAN": {"on_each_member's_sign": {"agree": 15, "disagree": 0, "too_close_to_tell": 1}, "on_each_pair's_order": {"agree": 111, "disagree": 0, "too_close_to_tell": 9}, "mean_difference": 0.1, "mean_absolute_difference_as_percent_of_the_mean_size": 6.6, "mean_absolute_difference_in_changes_between_members_as_percent_of_their_mean_size": 8.3}}}]}